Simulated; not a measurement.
{"formula": "SrBOF3", "space_group": "P2_1/c", "property": "elastic stiffness", "method": {"name": "r²SCAN, from the stresses under strains of about 1% with the atoms relaxed, at 0 K", "program": "dft", "known_error": "In our tests of r²SCAN on semiconductors and insulators without moments, the bulk modulus was typically 6% from the measured one (167 crystals), and the shear modulus 4%, mostly too high (57)."}, "notes": ["The constants are the independent ones, in Voigt's notation, with x along a and y in the plane of a and b.", "The first three moduli are a polycrystal's, as Hill's means of Reuss's and Voigt's bounds, and they give the sound speeds and the Debye temperature. The hydrostatic bulk modulus is a single crystal's, in the limit of zero pressure. The minimum conductivity is Cahill's estimate of what vibrations alone would carry in the same solid fully disordered, at high temperature, and isn't the crystal's.", "An elastically stable crystal can still have unstable vibrations.", "The remaining notes are on the crystal's structure and ground state.", "The gap of a halide in r²SCAN is typically 25 to 35% too narrow, by our tests."], "values": {"bulk_modulus_GPa": 56.8, "shear_modulus_GPa": 35.7, "young_modulus_GPa": 88.5, "poisson_ratio": 0.24, "elastically_stable": true, "elastic_constants_GPa": {"C11": 84.6, "C12": 21.8, "C13": 39.1, "C22": 70.8, "C23": 58.2, "C33": 188, "C44": 49.8, "C55": 29.0, "C66": 37.0, "C15": -4.0, "C25": -3.1, "C35": -11.8, "C46": -5.1}, "density_g_per_cm3": 4.1, "hydrostatic_bulk_modulus_GPa": 48.9, "bulk_modulus_bounds_GPa": [48.9, 64.6], "shear_modulus_bounds_GPa": [33.3, 38.1], "universal_anisotropy_index": 1.1, "bulk_over_shear_modulus": 1.59, "young_moduli_along_x_y_z_GPa": [74.6, 51.5, 132], "linear_compressibilities_along_x_y_z_per_TPa": [8.96, 11.4, 0.08], "longitudinal_sound_speed_km_per_s": 5.04, "transverse_sound_speed_km_per_s": 2.95, "mean_sound_speed_km_per_s": 3.27, "debye_temperature_K": 431, "minimum_lattice_thermal_conductivity_W_per_m_K": 1.2}, "structure": {"cell": {"a": 4.451, "b": 14.606, "c": 4.268, "beta": 91.28}, "sites": [["Sr", "4e", 0.229, 0.0875, 0.2586], ["B", "4e", 0.267, 0.7069, 0.6694], ["O", "4e", 0.196, 0.7138, 0.3445], ["F", "4e", 0.1248, 0.6244, 0.7772], ["F", "4e", 0.2715, 0.5068, 0.2571], ["F", "4e", 0.4133, 0.1859, 0.7814]], "relaxed_in": "r²SCAN", "starting_structure": "a guess, made by putting other elements into another crystal's structure, and relaxing or resizing it with learned potentials"}, "ground_state": {"method": "r²SCAN", "program": "dft", "energy_above_hull_meV_per_atom": 4, "magnetic_order": "none"}, "run_times": {"this_property": ["r²SCAN relaxation in a fixed cell for the elastic constants, 9 runs (24 atoms, 64 k-points): from 12 s (2 steps) to 24 s (6 steps) on 16 vCPUs (AMD EPYC), summing to 3.1 min."]}}